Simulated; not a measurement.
{"material": "P6/mmm YB₂(10-10) on P6₃/mmc InGaO₃(0001)", "family": "metals on semiconductors and insulators", "design": {"substrate": "InGaO3", "film": "YB2", "fit": 1}, "method": "One abrupt interface between two stoichiometric slabs in vacuum, at 0 K, with the film strained to the substrate. Indices are on the axes of each space group's standard setting. Each crystal was relaxed beforehand in r²SCAN+rVV10 in VASP. The learned potential PET-MAD ranked its faces and endings, and with D3 chose the arrangement, and but for magnetic metals and some other magnets set the film's thinning and inner displacements and each slab's far face, which DFT holds as they are. r²SCAN+rVV10 in our DFT code (PAW, 480 eV, dipole correction) relaxed up to 6 Å on each side of the interface, and the same atoms of each slab alone, for up to three pairs of endings. The values are those of the pair with the highest work of separation less the cost of its two cuts, which is the potential's less what the bare slabs gain in DFT. Band edges are those of the unstrained bulk crystals in HSE06, plus any spin–orbit shift from r²SCAN in VASP, lined up by the atoms' potentials in each slab's middle, and followed to the interface along any field there.", "check_against_measurements": {"summary": "The barriers were compared with published measurements on 249 pairs, whatever face was measured and with a pair's two barriers related by its measured gap, and were 0.45 eV off for electrons and 0.53 for holes (root mean square), with the largest misses on wide gaps. Their differences between two substrates under one metal beat predicting none, though for electrons only narrowly without the gaps of over 5 eV, but those between two metals on one substrate didn't: they were 0.44 eV off against 0.38, though 70% of those measured at 0.2 eV or more had the right sign. The works were compared with those of 62 pairs, mostly from liquid drops on ceramics or glass and then raised by 28% (the median by which the solid metals' calculated surface energies exceed their liquids' measured surface tensions), and were 0.76 J/m² too high on average, most of all on nitrides, SiC and diamond, and their differences were worse than predicting none (1.04 against 0.54 J/m²). The dipole is unchecked. Where two metals' barriers were calculated to differ by 0.65 eV or more, the measured difference was typically a third of that, so a ranking of metals is the calculation's, and may not hold in real contacts. The 25 electron barriers that were calculated at 0.6 eV or less, with 1.5 eV or more for holes, were 0.5 eV too low on average. About a fifth of the library was added after this comparison: most of its magnets, ordered alloys and semimetals, every crystal of over 24 atoms, and those with Pr, Nd or a noble gas. Eleven electron barriers with those metals, seven of them Cr's, were then 0.77 eV off, or 0.43 without Cr on BN, which was 2.2 eV too low. Three more were stopped unfinished.", "properties": {"electron barrier": {"bar": "missed, with an error in a change of substrate of 0.63 eV, against a bar of 0.40 and 1.31 for predicting no change", "least_change_taken_as_resolved": "0.65 eV"}, "hole barrier": {"bar": "missed, with an error in a change of substrate of 0.80 eV, against a bar of 0.40 and 1.71 for predicting no change", "least_change_taken_as_resolved": "0.8 eV"}}, "failed": {"a barrier's change between two metals on one substrate": "an error of 0.44 eV, against a bar of 0.40 and 0.38 for predicting no change", "work of separation": "an error in a change of 1.04 J/m², against a bar of 0.45 and 0.54 for predicting no change"}}, "known_limit": "Against measurements of liquid metals on crystals with a gap, this method's works of separation did worse than predicting no change. They are those of ideal, clean faces, and can be many times the measured ones, above all on diamond, SiC and nitrides.", "warnings": ["Nothing tests how far the two crystals would react in time, or whether this interface could be grown. Other faces, endings or oxygen contents can give very different values."], "caution": "Some of these results are doubtful; see the notes after them.", "substrate": {"formula": "InGaO3", "space_group": "P6_3/mmc", "lattice_lengths_A": [3.322, 3.322, 12.027], "face": "(0001)", "cells_in_the_ending": 2, "outer_planes_before_relaxing": "GaO, O₂ at 2.0 Å", "on_the_relaxed_bare_face": "each element's outermost atom lies at a depth of 0.0 Å for O, 0.7 Å for Ga and 3.5 Å for In", "hse06_gap_eV": 3.3, "r2scan_rvv10_gap_without_spin_orbit_coupling_eV": 2.19, "spin_orbit_coupling_included": true, "bare_ionisation_energy_eV": 8.01, "bare_electron_affinity_eV": 4.71}, "film": {"formula": "YB2", "space_group": "P6/mmm", "lattice_lengths_A": [3.296, 3.296, 3.86], "face": "(10-10)", "cells_in_the_ending": 1, "outer_planes_before_relaxing": "B, Y at 1.0 Å, B at 1.9 Å, B at 2.9 Å", "on_the_relaxed_bare_face": "each element's outermost atom lies at a depth of 0.0 Å for B and 0.2 Å for Y", "note": "The lattice lengths are the unstrained crystal's, and the bare levels the strained film's.", "bare_work_function_eV": 4.47}, "fit": "3 cells of YB₂(10-10) on 4 of InGaO₃(0001), with [1-210] along [2-1-10], in 38.2 Å² and 105 atoms; the film is strained by +0.8% and −0.6% in the plane and +0.1% along its normal", "values": {"electron_barrier_eV": -0.43, "hole_barrier_eV": 3.73, "work_of_separation_J_per_m2": 2.98, "shortest_distance_across_A": 1.29, "interface_dipole_eV": 0.18}, "standard_errors": {"work_of_separation_J_per_m2": 0.21, "electron_barrier_eV": 0.46, "hole_barrier_eV": 0.46, "interface_dipole_eV": 0.44, "shortest_distance_across_A": 0.06}, "definitions": {"electron_barrier_eV": "The substrate's conduction edge less the Fermi level.", "hole_barrier_eV": "The Fermi level less the substrate's valence edge.", "work_of_separation_J_per_m2": "The energy to part the interface into two relaxed slabs, with the film still strained.", "shortest_distance_across_A": "The shortest distance between an atom of the substrate and one of the film.", "interface_dipole_eV": "How far joining raises the film's levels against the substrate's, from where a common vacuum level puts them.", "standard_errors": "Rough allowances for tied endings, a field in a slab, charge in r²SCAN's bands or a semimetal's gap on the k-mesh. They aren't statistical, and leave out the method's own error."}, "search": ["the learned potential PET-MAD, with D3's dispersion, relaxed 30 placings of 3 pairs of endings, and has a work of separation of 3.23 J/m² for this one", "InGaO₃(0001) is made neutral by a partly filled outer plane, and ends, before relaxing and in 2 cells of its face, in GaO, O₂ at 2.0 Å", "YB₂ ends, before relaxing and in one cell of its face, in B, Y at 1.0 Å, B at 1.9 Å, B at 2.9 Å"], "other_endings": ["in the same DFT with YB₂ ending in B, B at 1.0 Å, Y at 1.9 Å, B at 2.9 Å, which ranks 0.25 J/m² behind: electron barrier −0.10 eV, hole barrier 3.39 eV, dipole +0.37 eV and work of separation 2.55 J/m², with a bare work function of 4.98 eV for YB₂ and B–O nearest across (its joined cell's furthest atom, of Ga, moved 1.74 Å; less sure, for charge in r²SCAN's own bands, a negative barrier and a rearranged joined cell)", "in the same DFT with YB₂ ending in Y, B at 1.0 Å, B at 1.9 Å, Y at 2.9 Å, which ranks 0.32 J/m² behind: electron barrier −0.30 eV, hole barrier 3.60 eV, dipole −1.54 eV and work of separation 2.49 J/m², with a bare work function of 2.87 eV for YB₂ and Y–O nearest across (its joined cell's furthest atom, of Ga, moved 2.17 Å; less sure, for charge in r²SCAN's own bands, a negative barrier and a rearranged joined cell)", "another pair of endings ties with the first, in this ranking or in the potential's alone, so its values could have come first"], "bonding": "shortest distance across 1.29 Å (B–O, the film's atom first); contacts within 1.17 times their covalent radii and 0.7 Å of both atoms' shortest: B–O 5.2 per nm² at 1.29–1.40 Å, B–Ga 2.6 per nm² at 1.98 Å, Y–Ga 2.6 per nm² at 2.65 Å", "structure": {"cell_A": [[-1.661, 2.877, 0.0], [-9.965, -5.753, 0.0], [0.0, 0.0, 46.08]], "symbols": "Ga O O O In In O O Ga O Ga O O O In In O O Ga O Ga O O O In In O O O Ga Ga O O O In In O O Ga O Ga O O O In In O O Ga O Ga O O O In In O O O Ga B Y B B Y B B Y B B Y B B Y B B Y B B Y B B Y B B Y B B Y B B Y B B Y B B Y B B Y B B Y B", "substrate_atoms": 60, "positions_from_the_learned_potential_A": [[-4.61, 1.17, 7.39], [-3.72, -0.23, 6.69], [-1.7, 0.94, 9.26], [-3.28, -1.89, 9.17], [-0.04, -0.02, 10.21], [-3.29, 0.02, 10.37], [-1.67, -0.96, 11.37], [-4.97, -0.95, 11.3], [-3.32, 1.92, 13.29], [0.0, 0.0, 13.29], [-4.98, -0.96, 13.29], [-3.32, -0.0, 13.29], [-3.32, 1.92, 15.25], [-4.98, -0.96, 15.25], [0.0, 0.0, 16.3], [-3.32, -0.0, 16.3], [-1.66, 0.96, 17.35], [-3.32, -1.92, 17.35], [-1.66, 0.96, 19.31], [0.0, 0.0, 19.31], [-3.32, -1.92, 19.31], [-3.32, -0.0, 19.31], [-1.64, 0.96, 21.29], [-3.42, -1.94, 21.27], [-1.68, 2.86, 22.33], [-3.35, -0.0, 22.11], [-1.77, -1.01, 23.35], [-4.87, -0.5, 23.67], [-1.83, 2.71, 25.78], [-4.24, 0.96, 24.79], [-9.59, -1.71, 7.39], [-8.7, -3.11, 6.69], [-6.69, -1.94, 9.26], [-8.26, -4.77, 9.17], [-5.02, -2.9, 10.21], [-8.27, -2.86, 10.37], [-6.65, -3.84, 11.37], [-9.95, -3.83, 11.3], [-8.3, -0.96, 13.29], [-4.98, -2.88, 13.29], [-9.96, -3.84, 13.29], [-8.3, -2.88, 13.29], [-8.3, -0.96, 15.25], [-9.96, -3.84, 15.25], [-4.98, -2.88, 16.3], [-8.3, -2.88, 16.3], [-6.64, -1.92, 17.35], [-8.3, -4.79, 17.35], [-6.64, -1.92, 19.31], [-4.98, -2.88, 19.31], [-8.3, -4.79, 19.31], [-8.3, -2.88, 19.31], [-6.51, -1.87, 21.31], [-10.0, -1.95, 21.27], [-6.67, -0.05, 22.46], [-8.23, -2.85, 22.2], [-8.35, -1.0, 23.31], [-9.98, -3.86, 23.38], [-6.34, -2.45, 25.98], [-9.39, -3.52, 25.07], [-7.45, -0.55, 39.39], [-8.28, -2.95, 39.14], [-7.46, -0.56, 37.75], [-6.63, -1.99, 36.85], [-9.12, -1.51, 35.99], [-6.63, -2.0, 34.98], [-7.46, -0.56, 34.05], [-8.29, -2.95, 33.1], [-7.46, -0.56, 32.15], [-6.61, -2.0, 31.21], [-9.13, -1.53, 30.27], [-6.61, -1.99, 29.37], [-7.4, -0.6, 28.47], [-8.31, -2.94, 27.45], [-5.91, -3.28, 26.88], [-4.13, 1.36, 39.39], [-4.96, -1.03, 39.14], [-4.13, 1.36, 37.75], [-3.31, -0.08, 36.85], [-5.8, 0.4, 35.99], [-3.31, -0.08, 34.98], [-4.14, 1.36, 34.05], [-4.97, -1.04, 33.1], [-4.14, 1.36, 32.15], [-3.3, -0.07, 31.19], [-5.78, 0.41, 30.25], [-3.31, -0.07, 29.3], [-4.16, 1.37, 28.35], [-4.94, -1.0, 27.22], [-4.26, 1.34, 26.69], [-10.78, -2.47, 39.39], [-1.64, 0.88, 39.14], [-10.78, -2.48, 37.75], [-9.95, -3.91, 36.85], [-2.48, 2.32, 35.99], [-9.95, -3.91, 34.98], [-10.78, -2.47, 34.05], [-1.65, 0.88, 33.1], [-10.78, -2.47, 32.15], [-9.97, -3.92, 31.19], [-2.49, 2.33, 30.2], [-9.98, -3.91, 29.29], [-10.78, -2.45, 28.36], [-1.68, 0.88, 27.15], [-10.75, -2.41, 26.53]], "relaxed_positions_A": [[-4.61, 1.17, 7.39], [-3.72, -0.23, 6.69], [-1.7, 0.94, 9.26], [-3.28, -1.89, 9.17], [-0.04, -0.02, 10.21], [-3.29, 0.02, 10.37], [-1.67, -0.96, 11.37], [-4.97, -0.95, 11.3], [-3.32, 1.92, 13.29], [0.0, 0.0, 13.29], [-4.98, -0.96, 13.29], [-3.32, 0.0, 13.29], [-3.32, 1.92, 15.25], [-4.98, -0.96, 15.25], [0.0, 0.0, 16.3], [-3.32, 0.0, 16.3], [-1.66, 0.96, 17.35], [-3.32, -1.92, 17.35], [-1.66, 0.96, 19.31], [0.0, 0.0, 19.31], [-3.32, -1.92, 19.31], [-3.32, 0.0, 19.31], [-1.65, 0.97, 21.29], [-3.41, -1.94, 21.27], [-1.68, 2.87, 22.37], [-3.35, -0.0, 22.12], [-1.77, -1.01, 23.37], [-4.84, -0.5, 23.7], [-1.8, 2.73, 25.81], [-4.24, 0.96, 24.8], [-9.59, -1.71, 7.39], [-8.7, -3.11, 6.69], [-6.69, -1.94, 9.26], [-8.26, -4.77, 9.17], [-5.02, -2.9, 10.21], [-8.27, -2.86, 10.37], [-6.65, -3.84, 11.37], [-9.95, -3.83, 11.3], [-8.3, -0.96, 13.29], [-4.98, -2.88, 13.29], [-9.96, -3.84, 13.29], [-8.3, -2.88, 13.29], [-8.3, -0.96, 15.25], [-9.96, -3.84, 15.25], [-4.98, -2.88, 16.3], [-8.3, -2.88, 16.3], [-6.64, -1.92, 17.35], [-8.3, -4.79, 17.35], [-6.64, -1.92, 19.31], [-4.98, -2.88, 19.31], [-8.3, -4.79, 19.31], [-8.3, -2.88, 19.31], [-6.51, -1.87, 21.31], [-10.01, -1.95, 21.25], [-6.67, -0.05, 22.5], [-8.24, -2.86, 22.18], [-8.37, -1.02, 23.32], [-9.97, -3.83, 23.39], [-6.23, -2.47, 26.0], [-9.26, -3.35, 25.02], [-7.44, -0.55, 39.43], [-8.27, -2.95, 39.17], [-7.44, -0.56, 37.79], [-6.61, -1.99, 36.89], [-9.1, -1.51, 36.02], [-6.61, -1.99, 35.02], [-7.44, -0.55, 34.09], [-8.27, -2.95, 33.14], [-7.44, -0.55, 32.18], [-6.59, -2.01, 31.25], [-9.13, -1.53, 30.29], [-6.59, -1.99, 29.4], [-7.38, -0.62, 28.53], [-8.31, -2.94, 27.46], [-5.91, -3.29, 26.94], [-4.12, 1.37, 39.43], [-4.94, -1.03, 39.17], [-4.12, 1.36, 37.79], [-3.29, -0.07, 36.89], [-5.78, 0.41, 36.02], [-3.29, -0.08, 35.02], [-4.12, 1.37, 34.09], [-4.95, -1.03, 33.14], [-4.12, 1.36, 32.18], [-3.29, -0.07, 31.23], [-5.76, 0.42, 30.3], [-3.31, -0.08, 29.33], [-4.15, 1.38, 28.4], [-4.93, -0.99, 27.26], [-4.22, 1.34, 26.74], [-10.76, -2.47, 39.43], [-1.62, 0.89, 39.17], [-10.76, -2.48, 37.79], [-9.93, -3.91, 36.89], [-2.46, 2.32, 36.02], [-9.93, -3.91, 35.02], [-10.76, -2.47, 34.09], [-1.63, 0.88, 33.14], [-10.76, -2.47, 32.18], [-9.95, -3.91, 31.23], [-2.46, 2.33, 30.25], [-9.93, -3.9, 29.34], [-10.79, -2.45, 28.4], [-1.65, 0.91, 27.18], [-10.77, -2.42, 26.59]], "largest_force_eV_per_A": 0.037}, "notes_on_the_results": {"warnings": ["InGaO₃'s bare levels, and so the dipole, are those of its partly filled plane, and may be far from a real surface's. So may the line-up, where the crystals hardly bond.", "The Fermi level has reached r²SCAN's own conduction band, whose carriers hold it back, so the barriers are less sure. The edges are read just behind the relaxed atoms.", "A negative barrier's size isn't reliable, since the edges were corrected after the charge had settled, and the k-mesh misses the band's extremum. It means that there is little or no barrier, and that the other is about the gap.", "The joined cell has rearranged, moving an atom of Ga in InGaO₃ by 2.1 Å, and another search could end elsewhere.", "The crystals have begun to react or mix, and the values include that. These atoms have lost at least half of their shortest bonds to their own crystal, and are bonded to the other: 2 O of InGaO₃ (from Ga to B) and 1 Ga of InGaO₃ (from O to B)."]}, "run_times": ["structure search with the learned potential PET-MAD and D3 (105 atoms): 282 s on 16 vCPUs (AMD EPYC).", "r²SCAN+rVV10 potentials and edges of a bulk crystal in our DFT code (10 atoms): 6 s on 16 vCPUs (AMD EPYC).", "HSE06 band edges of a bulk crystal in our DFT code (10 atoms): 8 s on 16 vCPUs (AMD EPYC).", "r²SCAN+rVV10 relaxation of a slab in our DFT code, 7 runs (45 to 105 atoms): 52 to 469 s each on 16 vCPUs (Intel Xeon).", "r²SCAN+rVV10 single point of a slab in our DFT code, 7 runs (45 to 105 atoms): 39 to 277 s each on 16 vCPUs (Intel Xeon)."]}